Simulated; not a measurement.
{"series": "Selective deposition: MoO₂Cl₂ [dichlorodioxomolybdenum] on a layer of each inhibitor on hydroxylated wurtzite ZnO(0001), with 5.6 bridging OH per nm²", "what_changes": "the inhibitor", "about": "These values are gathered from the members' own records, and the series may have further members that aren't given here. A pair of members is compared in the methods that have both. The methods disagree on it if two put it in opposite orders, each by more than any stated margin, and it's otherwise too close to tell if one is within that margin. Signs are counted likewise. A percentage is null where the mean size is within the margin. Agreement between methods doesn't show that they're right.", "quantities": [{"quantity": "the whole precursor's adsorption energy on the full layer, in eV", "methods_and_checks": ["Plane-wave PAW DFT on slabs in the DFT code. Learned potentials proposed the structures, r²SCAN+rVV10 converged them, and any other method is a single point on those. Energies have no zero-point terms. Each member has the fastest of its searched reactions, by transition-state theory at 250 °C and 10 Pa, so the sort can change along the series. A product can fall back until its by-product leaves, or until a further step uses it up, which is assumed to take a second. An H atom that splits off an arriving molecule on a metal is assumed not to return. The layer is one packing in a small periodic cell, on an ideal slab, and a missing molecule repeats in every cell. A real layer has a range of gaps, and boundaries and dirt, and can spread aside to make room. A co-reactant can also change it, as by hydrolysing a silane's remaining ligands. So these numbers don't say whether a real film grows. No barrier in a layer has been checked against a measurement. Forty cases on layers were searched again, from another seed and with twice the effort. In r²SCAN+rVV10, 76 bound states moved by 0.06 eV on average (5% of the binding), and three were lower by 0.2 to 0.9 eV. 126 reactions' tops moved by 0.15 eV (13% of their mean distance from the gas's level): 12 were lower by 0.2 to 1.3 eV, and 14 higher by 0.2 to 1.0. So the fastest rate at 250 °C moved over a hundredfold on 17 of 75 faces. Both searches share their potentials and their rules for sites, and can miss the same path. These are calculated steps on ideal slabs, and no forecast of whether or where a film grows, even where the methods agree. A rule that we built on such steps called 22 of 50 published cases of selective deposition rightly (44%), where always saying “no selectivity” gets 25."], "members": [{"member": "BuSH [butanethiol]", "r²SCAN+rVV10": -0.33, "rev-vdW-DF2": -0.24, "optB88-vdW": -0.39, "HSE06-D3(BJ)": -0.37}, {"member": "SiMe₃(NMe₂) [(dimethylamino)trimethylsilane]", "r²SCAN+rVV10": -0.28, "rev-vdW-DF2": -0.24, "optB88-vdW": -0.36, "HSE06-D3(BJ)": -0.37}, {"member": "aniline", "r²SCAN+rVV10": -0.38, "rev-vdW-DF2": -0.3, "optB88-vdW": -0.45, "HSE06-D3(BJ)": -0.44}], "agreement": {"margin": 0.1, "all methods": {"on_each_member's_sign": {"agree": 3, "disagree": 0}, "on_each_pair's_order": {"agree": 0, "disagree": 0, "too_close_to_tell": 3}}, "rev-vdW-DF2 against r²SCAN+rVV10": {"on_each_member's_sign": {"agree": 3, "disagree": 0}, "on_each_pair's_order": {"agree": 0, "disagree": 0, "too_close_to_tell": 3}, "mean_difference": 0.07, "mean_absolute_difference_as_percent_of_the_mean_size": 21.2, "mean_absolute_difference_in_changes_between_members_as_percent_of_their_mean_size": null}, "optB88-vdW against r²SCAN+rVV10": {"on_each_member's_sign": {"agree": 3, "disagree": 0}, "on_each_pair's_order": {"agree": 0, "disagree": 0, "too_close_to_tell": 3}, "mean_difference": -0.07, "mean_absolute_difference_as_percent_of_the_mean_size": 21.2, "mean_absolute_difference_in_changes_between_members_as_percent_of_their_mean_size": null}, "HSE06-D3(BJ) against r²SCAN+rVV10": {"on_each_member's_sign": {"agree": 3, "disagree": 0}, "on_each_pair's_order": {"agree": 0, "disagree": 0, "too_close_to_tell": 3}, "mean_difference": -0.0633, "mean_absolute_difference_as_percent_of_the_mean_size": 19.2, "mean_absolute_difference_in_changes_between_members_as_percent_of_their_mean_size": null}}}, {"quantity": "the energy of the fastest reaction's top on the full layer, from the reactants, in eV"}, {"quantity": "the whole precursor's adsorption energy on the layer with one molecule missing, in eV", "methods_and_checks": ["Plane-wave PAW DFT on slabs in the DFT code. Learned potentials proposed the structures, r²SCAN+rVV10 converged them, and any other method is a single point on those. Energies have no zero-point terms. Each member has the fastest of its searched reactions, by transition-state theory at 250 °C and 10 Pa, so the sort can change along the series. A product can fall back until its by-product leaves, or until a further step uses it up, which is assumed to take a second. An H atom that splits off an arriving molecule on a metal is assumed not to return. The layer is one packing in a small periodic cell, on an ideal slab, and a missing molecule repeats in every cell. A real layer has a range of gaps, and boundaries and dirt, and can spread aside to make room. A co-reactant can also change it, as by hydrolysing a silane's remaining ligands. So these numbers don't say whether a real film grows. No barrier in a layer has been checked against a measurement. Forty cases on layers were searched again, from another seed and with twice the effort. In r²SCAN+rVV10, 76 bound states moved by 0.06 eV on average (5% of the binding), and three were lower by 0.2 to 0.9 eV. 126 reactions' tops moved by 0.15 eV (13% of their mean distance from the gas's level): 12 were lower by 0.2 to 1.3 eV, and 14 higher by 0.2 to 1.0. So the fastest rate at 250 °C moved over a hundredfold on 17 of 75 faces. Both searches share their potentials and their rules for sites, and can miss the same path. These are calculated steps on ideal slabs, and no forecast of whether or where a film grows, even where the methods agree. A rule that we built on such steps called 22 of 50 published cases of selective deposition rightly (44%), where always saying “no selectivity” gets 25."], "members": [{"member": "BuSH [butanethiol]", "note": "It binds more strongly beyond a barrier to its entry.", "r²SCAN+rVV10": -0.41, "rev-vdW-DF2": -0.31, "optB88-vdW": -0.5, "HSE06-D3(BJ)": -0.47}, {"member": "SiMe₃(NMe₂) [(dimethylamino)trimethylsilane]", "r²SCAN+rVV10": -2.38, "rev-vdW-DF2": -2.0, "optB88-vdW": -2.24, "HSE06-D3(BJ)": -2.56}, {"member": "aniline", "r²SCAN+rVV10": -1.13, "rev-vdW-DF2": -0.73, "optB88-vdW": -1.0, "HSE06-D3(BJ)": -1.25}], "agreement": {"margin": 0.1, "all methods": {"on_each_member's_sign": {"agree": 3, "disagree": 0}, "on_each_pair's_order": {"agree": 3, "disagree": 0}}, "rev-vdW-DF2 against r²SCAN+rVV10": {"on_each_member's_sign": {"agree": 3, "disagree": 0}, "on_each_pair's_order": {"agree": 3, "disagree": 0}, "mean_difference": 0.293, "mean_absolute_difference_as_percent_of_the_mean_size": 22.4, "mean_absolute_difference_in_changes_between_members_as_percent_of_their_mean_size": 15.2}, "optB88-vdW against r²SCAN+rVV10": {"on_each_member's_sign": {"agree": 3, "disagree": 0}, "on_each_pair's_order": {"agree": 3, "disagree": 0}, "mean_difference": 0.06, "mean_absolute_difference_as_percent_of_the_mean_size": 9.2, "mean_absolute_difference_in_changes_between_members_as_percent_of_their_mean_size": 11.7}, "HSE06-D3(BJ) against r²SCAN+rVV10": {"on_each_member's_sign": {"agree": 3, "disagree": 0}, "on_each_pair's_order": {"agree": 3, "disagree": 0}, "mean_difference": -0.12, "mean_absolute_difference_as_percent_of_the_mean_size": 9.2, "mean_absolute_difference_in_changes_between_members_as_percent_of_their_mean_size": 6.1}}}, {"quantity": "the energy of the fastest reaction's top on the layer with one molecule missing, from the reactants, in eV"}]}